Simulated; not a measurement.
{"material": "Fm-3m CaS(100) on Pm-3m ScF₃(100)", "family": "junctions of semiconductors and insulators", "design": {"substrate": "ScF3", "film": "CaS", "fit": 1}, "method": "One abrupt interface between two stoichiometric slabs in vacuum, at 0 K, with the film strained to the substrate. Indices are on the axes of each space group's standard setting. Each crystal was relaxed beforehand in r²SCAN+rVV10 in VASP. The learned potential PET-MAD ranked its faces and endings, and with D3 chose the arrangement, and but for magnetic metals and some other magnets set the film's thinning and inner displacements and each slab's far face, which DFT holds as they are. r²SCAN+rVV10 in our DFT code (PAW, 480 eV, dipole correction) relaxed up to 6 Å on each side of the interface, and the same atoms of each slab alone, for up to three pairs of endings. The values are those of the pair with the highest work of separation less the cost of its two cuts, which is the potential's less what the bare slabs gain in DFT. Band edges are those of the unstrained bulk crystals in HSE06, plus any spin–orbit shift from r²SCAN in VASP, lined up by the atoms' potentials in each slab's middle, and followed to the interface along any field there.", "check_against_measurements": {"summary": "The valence offsets were compared with published measurements on 103 pairs, whatever face was measured, and the conduction offsets on 40, many of them derived from measured gaps. They were 0.91 and 0.93 eV off (root mean square). Half of the valence offsets were within 0.38 eV, but 19 missed by over 1 eV, and the worst by 3.9 eV. Sorted afterwards, those with a face that is said to be made neutral by a partly filled plane, or with a warning of a field, did no better than predicting no change, and those with a gap of over 6 eV were about 1.2 eV off. The work and the dipole are unchecked. About a fifth of the library was added after this comparison: most of its magnets, ordered alloys and semimetals, every crystal of over 24 atoms, and those with Pr, Nd or a noble gas.", "properties": {"valence offset": {"bar": "missed, with a mean error in a change of 0.92 eV, against a bar of 0.35 and 1.76 for predicting no change", "least_change_taken_as_resolved": "0.95 eV"}, "conduction offset": {"bar": "missed, with a mean error in a change of 0.70 eV, against a bar of 0.35 and 1.42 for predicting no change", "least_change_taken_as_resolved": "0.95 eV"}}}, "known_limit": "Our DFT code often warns that a k-mesh, which is shifted off Γ, lacks the crystal's symmetry. For 107 bulk crystals with that warning, the HSE06 gaps were within 0.1 eV of VASP's. Its effect on the slabs is untested.", "warnings": ["Nothing tests how far the two crystals would react in time, or whether this interface could be grown. Other faces, endings or oxygen contents can give very different values."], "caution": "Some of these results are doubtful; see the notes after them.", "substrate": {"formula": "ScF3", "space_group": "Pm-3m", "lattice_lengths_A": [4.032, 4.032, 4.032], "face": "(100)", "cells_in_the_ending": 2, "outer_planes_before_relaxing": "F, Sc₂F₄ at 2.0 Å", "on_the_relaxed_bare_face": "each element's outermost atom lies at a depth of 0.0 Å for F and 1.8 Å for Sc", "hse06_gap_eV": 8.79, "r2scan_rvv10_gap_without_spin_orbit_coupling_eV": 6.98, "spin_orbit_coupling_included": false, "bare_ionisation_energy_eV": 11.95, "bare_electron_affinity_eV": 3.15}, "film": {"formula": "CaS", "space_group": "Fm-3m", "lattice_lengths_A": [5.684, 5.684, 5.684], "face": "(100)", "cells_in_the_ending": 1, "outer_planes_before_relaxing": "CaS, CaS at 2.8 Å", "on_the_relaxed_bare_face": "each element's outermost atom lies at a depth of 0.0 Å for S and 0.1 Å for Ca", "note": "The lattice lengths are the unstrained crystal's, and the bare levels the strained film's.", "hse06_gap_eV": 3.4, "r2scan_rvv10_gap_without_spin_orbit_coupling_eV": 2.75, "spin_orbit_coupling_included": false, "bare_ionisation_energy_eV": 5.35, "bare_electron_affinity_eV": 1.96}, "fit": "2 cells of CaS(100) on 2 of ScF₃(100), with [010] along [011], in 32.5 Å² and 68 atoms; the film is strained by +0.3% and +0.3% in the plane and +0.1% along its normal", "values": {"valence_offset_eV": 4.51, "conduction_offset_eV": -0.89, "work_of_separation_J_per_m2": 0.87, "shortest_distance_across_A": 2.22, "interface_dipole_eV": -2.08, "alignment": "straddling (type I), with the lower conduction edge in CaS and the higher valence edge in CaS"}, "standard_errors": {}, "definitions": {"valence_offset_eV": "The film's valence edge less the substrate's.", "conduction_offset_eV": "The film's conduction edge less the substrate's.", "work_of_separation_J_per_m2": "The energy to part the interface into two relaxed slabs, with the film still strained.", "shortest_distance_across_A": "The shortest distance between an atom of the substrate and one of the film.", "interface_dipole_eV": "How far joining raises the film's levels against the substrate's, from where a common vacuum level puts them."}, "search": ["the learned potential PET-MAD, with D3's dispersion, relaxed 32 placings, and has a work of separation of 0.94 J/m² for this one", "ScF₃(100) is made neutral by a partly filled outer plane, and ends, before relaxing and in 2 cells of its face, in F, Sc₂F₄ at 2.0 Å", "CaS ends, before relaxing and in one cell of its face, in CaS, CaS at 2.8 Å"], "other_endings": [], "bonding": "shortest distance across 2.22 Å (Ca–F, the film's atom first); contacts within 1.17 times their covalent radii and 0.7 Å of both atoms' shortest: Ca–F 9.2 per nm² at 2.22–2.61 Å, S–Sc 6.2 per nm² at 2.64 Å", "structure": {"cell_A": [[4.032, 4.032, 0.0], [-4.032, 4.032, 0.0], [0.0, 0.0, 51.2]], "symbols": "F Sc F F Sc F F F F Sc F F Sc F F F F Sc F F Sc F F F F Sc F F Sc F F F F Sc F F Sc F F F Ca S Ca S Ca S Ca S Ca S Ca S Ca S Ca S Ca S Ca S Ca S Ca S Ca S Ca S", "substrate_atoms": 40, "positions_from_the_learned_potential_A": [[0.01, 0.03, 6.77], [-0.0, 8.06, 8.6], [1.97, 4.04, 8.68], [-0.02, 6.0, 8.67], [-0.0, 4.03, 8.9], [-1.97, 4.02, 8.7], [0.01, 2.06, 8.7], [4.03, 4.03, 10.79], [0.0, 4.04, 10.82], [0.0, 0.0, 12.81], [2.02, 4.03, 12.81], [-0.0, 6.05, 12.81], [0.0, 4.03, 12.81], [-2.02, 4.03, 12.81], [0.0, 2.02, 12.81], [0.0, 0.0, 14.83], [0.0, 4.03, 14.83], [0.0, 0.0, 16.85], [2.02, 4.03, 16.85], [-0.0, 6.05, 16.85], [0.0, 4.03, 16.85], [-2.02, 4.03, 16.85], [0.0, 2.02, 16.85], [0.0, 0.0, 18.86], [0.0, 4.03, 18.86], [0.0, 0.0, 20.88], [2.02, 4.03, 20.88], [-0.0, 6.05, 20.88], [0.0, 4.03, 20.88], [-2.02, 4.03, 20.88], [0.0, 2.02, 20.88], [-0.01, 7.86, 22.92], [-0.01, 4.23, 22.92], [-3.69, 4.28, 24.8], [2.39, 3.7, 25.19], [0.47, 6.03, 25.15], [0.34, 3.79, 24.8], [-1.65, 4.36, 25.18], [1.03, 2.02, 23.93], [-0.73, 2.01, 25.38], [-1.54, 2.01, 44.35], [-3.56, 4.02, 44.43], [-3.56, 4.03, 41.59], [-1.55, 2.01, 41.56], [-1.55, 2.01, 38.74], [-3.56, 4.03, 38.74], [-3.56, 4.03, 35.89], [-1.55, 2.01, 35.89], [-1.55, 2.01, 33.05], [-3.56, 4.03, 33.05], [-3.56, 4.04, 30.22], [-1.57, 2.01, 30.24], [-1.65, 2.0, 27.41], [-3.56, 4.1, 27.45], [-1.54, 6.04, 44.35], [0.47, 4.02, 44.43], [0.47, 4.03, 41.59], [-1.55, 6.04, 41.56], [-1.55, 6.04, 38.74], [0.47, 4.03, 38.74], [0.47, 4.03, 35.89], [-1.55, 6.04, 35.89], [-1.55, 6.04, 33.05], [0.47, 4.03, 33.05], [0.47, 4.0, 30.23], [-1.52, 6.04, 30.18], [-1.39, 6.04, 27.07], [0.47, 3.94, 27.46]], "relaxed_positions_A": [[0.01, 0.03, 6.77], [-0.0, 8.06, 8.6], [1.97, 4.04, 8.68], [-0.02, 6.0, 8.67], [-0.0, 4.03, 8.9], [-1.97, 4.02, 8.7], [0.01, 2.06, 8.7], [4.03, 4.03, 10.79], [0.0, 4.04, 10.82], [0.0, 0.0, 12.81], [2.02, 4.03, 12.81], [0.0, 6.05, 12.81], [0.0, 4.03, 12.81], [-2.02, 4.03, 12.81], [0.0, 2.02, 12.81], [0.0, 0.0, 14.83], [0.0, 4.03, 14.83], [0.0, 0.0, 16.85], [2.02, 4.03, 16.85], [0.0, 6.05, 16.85], [0.0, 4.03, 16.85], [-2.02, 4.03, 16.85], [0.0, 2.02, 16.85], [0.0, 0.0, 18.86], [0.0, 4.03, 18.86], [0.0, 0.0, 20.88], [2.02, 4.03, 20.88], [0.0, 6.05, 20.88], [0.0, 4.03, 20.88], [-2.02, 4.03, 20.88], [0.0, 2.02, 20.88], [-0.01, 7.87, 22.89], [-0.01, 4.22, 22.89], [-3.68, 4.27, 24.8], [2.4, 3.7, 25.15], [0.5, 6.04, 25.06], [0.35, 3.8, 24.8], [-1.64, 4.36, 25.15], [1.02, 2.01, 23.91], [-0.71, 2.01, 25.38], [-1.53, 2.01, 44.34], [-3.55, 4.02, 44.42], [-3.55, 4.02, 41.58], [-1.54, 2.01, 41.55], [-1.54, 2.01, 38.73], [-3.55, 4.03, 38.73], [-3.55, 4.03, 35.88], [-1.54, 2.01, 35.88], [-1.54, 2.01, 33.04], [-3.55, 4.03, 33.04], [-3.56, 4.04, 30.22], [-1.56, 2.01, 30.22], [-1.64, 2.01, 27.4], [-3.55, 4.1, 27.44], [-1.53, 6.04, 44.34], [0.48, 4.02, 44.42], [0.48, 4.02, 41.58], [-1.54, 6.04, 41.55], [-1.54, 6.04, 38.73], [0.48, 4.03, 38.73], [0.48, 4.03, 35.88], [-1.54, 6.04, 35.88], [-1.54, 6.04, 33.04], [0.48, 4.03, 33.04], [0.47, 4.01, 30.22], [-1.52, 6.04, 30.15], [-1.41, 6.04, 27.12], [0.48, 3.96, 27.44]], "largest_force_eV_per_A": 0.044}, "notes_on_the_results": {"warnings": ["ScF₃'s bare levels, and so the dipole, are those of its partly filled plane, and may be far from a real surface's. So may the line-up, where the crystals hardly bond.", "The joined cell has rearranged, moving an atom of F in ScF₃ by 2.6 Å, and another search could end elsewhere."]}, "run_times": ["structure search with the learned potential PET-MAD and D3 (68 atoms): 98 s on 16 vCPUs (Intel Xeon).", "r²SCAN+rVV10 potentials and edges of a bulk crystal in our DFT code, 2 runs (2 to 4 atoms): 4 to 6 s each on 16 vCPUs (AMD EPYC).", "HSE06 band edges of a bulk crystal in our DFT code, 2 runs (2 to 4 atoms): 5 to 10 s each on 16 vCPUs (AMD EPYC, Intel Xeon).", "r²SCAN+rVV10 relaxation of a slab in our DFT code, 3 runs (28 to 68 atoms): 30 to 389 s each on 16 vCPUs (AMD EPYC, Intel Xeon).", "r²SCAN+rVV10 single point of a slab in our DFT code, 3 runs (28 to 68 atoms): 12 to 86 s each on 16 vCPUs (AMD EPYC, Intel Xeon)."]}